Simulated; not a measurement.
{"title": "Be dissolved in TaB₂", "series": ["Be in conducting borides, oxides and phosphides, between the sites", "Be in conducting borides, oxides and phosphides, on a metal's site", "Be in conducting borides, oxides and phosphides, on a non-metal's site", "Guests in TaB₂, between the sites", "Guests in TaB₂, on the B site", "Guests in TaB₂, on the Ta site"], "method": "Plane-wave PAW DFT in our DFT code, in a neutral periodic cell of the ideal crystal, of fixed size, at 0 K, with no zero-point energy or spin–orbit coupling. The learned potential PET-OMat-S 1.0 proposed starting structures, and gives none of the values. r²SCAN relaxed them with quicker settings: a 2×2×2 k-mesh, a smearing of 0.2 eV, coarser grids, larger cores for a host's late metals, and plane waves that fade out around 390 eV. r²SCAN's energies are single points at those structures, on a 6×6×5 mesh (interpolated from a coarser one) with that cutoff at 390 eV and a search for lower electronic and magnetic states, and are extrapolated from a smearing of 0.1 eV to none. PBEsol, RPBE and optB86b-vdW gave single points on the coarse mesh, with spin only where r²SCAN has moments and with those structures stretched to each one's own lattice, and take r²SCAN's correction for the mesh. Tantalum has 13 valence electrons.", "definitions": "A solution energy is that of putting one guest atom in the crystal, and is positive where that costs energy. The guest comes from hexagonal close-packed Be. A removed host atom joins its own pure element (body-centred cubic Ta; α-rhombohedral B), so energies for different sites aren't for one equilibrium. A relaxation volume is by how much the defect would swell the crystal at a fixed shape (which the bulk modulus also assumes), from the cell's pressure. The strain energy is roughly what that swelling would take off the solution energy, and hasn't been taken off.", "known_errors": "These solution energies haven't been checked against measurements. In tests, a final mesh 1.6 times as dense moved 9 solution energies by 0.03 eV on average (0.9% of their size, and 0.06 eV at most). Cells of twice the size moved 15 solution energies by 0.05 eV on average (1.4% of their size, and 0.19 eV at most). VASP in our DFT code's place moved 9 solution energies by 0.01 eV on average (0.3% of their size, and 0.03 eV at most).", "host": {"name": "TaB₂", "structure": "AlB₂ type", "space_group": "P6/mmm (191)", "r²SCAN lattice constants, Å": [3.09, 3.09, 3.304], "r²SCAN bulk modulus, GPa": 315, "supercell": "192 sites, at least 12.36 Å from their images", "formation energy, eV per atom": {"r²SCAN": -0.68, "PBEsol": -0.71, "RPBE": -0.63, "optB86b-vdW": -0.66}, "r²SCAN mean Bader charges, e": {"Ta": 1.53, "B": -0.76}}, "sites": {"on the Ta site": {"solution energy, eV": {"against pure Ta": {"r²SCAN": 1.84, "PBEsol": 2.05, "RPBE": 1.74, "optB86b-vdW": 1.85}}, "agreement": "r²SCAN, PBEsol, RPBE and optB86b-vdW put it from 1.74 to 2.05 eV, a spread of 17% of r²SCAN's value.", "in r²SCAN": {"guest's nearest atoms' distances, Å": {"B": [1.99, 2.0, 2.08, 2.08, 2.38, 2.38, 2.56, 2.56], "Ta": [2.48]}, "guest's Bader charge, e": 1.68, "guest's Bader volume, Å³": 2.1, "guest's moment, μB": 0.0, "relaxation volume, Å³": -2.6, "those distances in the perfect crystal, Å": {"B": [2.43, 2.43, 2.43, 2.43, 2.43, 2.43, 2.43, 2.43, 2.43, 2.43, 2.43, 2.43], "Ta": [3.09, 3.09, 3.09, 3.09, 3.09, 3.09]}, "guest's distance from the site, Å": 0.68, "largest move of a host atom, Å": 0.06, "strain energy of the fixed cell, eV": 0.0, "atoms around the guest (x y z from it, Å)": "B 1.09 -0.37 1.63; B 1.09 -0.37 -1.63; B -0.44 -1.23 1.61; B -0.44 -1.23 -1.62; B 1.07 1.40 1.61; B 1.07 1.40 -1.61; Ta 1.14 -2.20 0.00; B -1.96 -0.34 1.61; B -1.96 -0.34 -1.62; Ta 2.65 0.51 0.00; B -0.45 2.28 1.61; B -0.45 2.28 -1.62; B -1.96 1.41 1.62; Ta -1.97 -2.14 0.00; B -1.96 1.41 -1.62; B 2.65 -1.27 1.65; B 2.65 -1.27 -1.65; Ta 1.10 3.19 0.00; Ta -0.45 0.53 3.33; Ta -0.45 0.53 -3.33; B -0.43 -3.04 1.65; B -0.43 -3.04 -1.65"}}, "on the B site": {"solution energy, eV": {"against pure B": {"r²SCAN": -0.32, "PBEsol": -0.17, "RPBE": -0.27, "optB86b-vdW": -0.24}}, "agreement": "r²SCAN, PBEsol, RPBE and optB86b-vdW put it from -0.32 to -0.17 eV, a spread of 47% of r²SCAN's value.", "in r²SCAN": {"guest's nearest atoms' distances, Å": {"B": [1.84, 1.84, 1.84]}, "guest's Bader charge, e": 1.44, "guest's Bader volume, Å³": 1.9, "guest's moment, μB": 0.0, "relaxation volume, Å³": 2.1, "those distances in the perfect crystal, Å": {"B": [1.78, 1.78, 1.78]}, "guest's distance from the site, Å": 0.0, "largest move of a host atom, Å": 0.06, "strain energy of the fixed cell, eV": 0.0, "atoms around the guest (x y z from it, Å)": "B 1.60 0.92 0.00; B -1.60 0.92 0.00; B 0.00 -1.84 0.00; Ta 0.00 1.80 1.65; Ta 0.00 1.80 -1.65; Ta -1.56 -0.90 -1.65; Ta -1.56 -0.90 1.65; Ta 1.56 -0.90 -1.65; Ta 1.56 -0.90 1.65; B 1.55 -2.69 0.00; B -1.55 -2.69 0.00; B 3.11 0.00 0.00; B -3.11 0.00 0.00; B -1.56 2.69 0.00; B 1.56 2.69 0.00; B 0.00 0.00 3.29; B 0.00 0.00 -3.29"}}, "added, as an interstitial": {"solution energy, eV": {"r²SCAN": 4.78, "PBEsol": 4.98, "RPBE": 4.53, "optB86b-vdW": 4.68}, "agreement": "r²SCAN, PBEsol, RPBE and optB86b-vdW put it from 4.53 to 4.98 eV, a spread of 9% of r²SCAN's value.", "in r²SCAN": {"form": "The guest is on a site of B, 0.14 Å from its centre. Empty or shared site: B (1.6 Å from the guest). An atom of B (1.9 Å from the guest) lies off the sites, 1.54 Å from an atom of B. An atom of B (1.9 Å from the guest) lies off the sites, 1.54 Å from an atom of B.", "guest's nearest atoms' distances, Å": {"B": [1.88, 1.88, 1.88, 1.88]}, "guest's moment, μB": 0.0, "relaxation volume, Å³": 14.0, "atoms around the guest (x y z from it, Å)": "B 0.00 -1.71 0.77; B 0.00 -1.71 -0.77; B -1.58 1.02 0.00; B 1.58 1.02 0.00; Ta 0.00 1.94 1.65; Ta 0.00 1.94 -1.65; Ta 1.61 -0.72 1.85; Ta -1.61 -0.72 1.85; Ta 1.61 -0.72 -1.85; Ta -1.61 -0.72 -1.85; B 1.41 -2.47 0.00; B -1.41 -2.47 0.00; B 3.08 0.13 0.00; B -3.08 0.13 0.00; B 1.55 2.81 0.00; B -1.55 2.81 0.00; B 0.00 0.16 3.34; B 0.00 0.16 -3.34; B 3.03 -1.64 0.00; B -3.03 -1.64 0.00", "strain energy of the fixed cell, eV": 0.11}}}, "notes_on_the_results": {"doubts": ["In r²SCAN this ideal crystal would gain by forming vacancies at any chemical potentials, so a real one probably differs from it, and nothing is given for an equilibrium."]}, "run_times": ["r²SCAN relaxation of the perfect supercell, in our DFT code (192 atoms): 106 s on 16 vCPUs (AMD EPYC).", "r²SCAN single points at the full cutoff, on the fine mesh with a search for lower electronic states, and on the coarse mesh, in our DFT code (192 atoms): 793 s on 16 vCPUs (AMD EPYC).", "single points in PBEsol, RPBE, optB86b-vdW, in our DFT code (192 atoms): 202 s on 8 vCPUs (AMD EPYC).", "relaxations of a reference crystal or molecule in each functional, in our DFT code, 8 runs (1 to 36 atoms): 5 to 49 s each on 8 vCPUs (AMD EPYC).", "a search for single sites' forms with the learned potential PET-OMat-S 1.0, which only proposes structures, 2 runs (192 atoms): 76 to 106 s each on 4 vCPUs (AMD EPYC, Intel Xeon).", "r²SCAN relaxations of one site, in our DFT code, 2 runs (192 atoms): 167 to 264 s each on 8 vCPUs (AMD EPYC 9755).", "r²SCAN single points at the full cutoff, on the fine mesh with a search for lower electronic states, and on the coarse mesh, in our DFT code, 6 runs (192 to 193 atoms): 31 to 40 s each on one H100.", "single points in PBEsol, RPBE, optB86b-vdW, in our DFT code, 3 runs (192 to 193 atoms): 14 to 24 s each on one H100.", "a search for forms and paths with the learned potential PET-OMat-S 1.0, which only proposes structures (193 atoms): 2,892 s on 8 vCPUs (AMD EPYC).", "a stretch of the search for the lowest path, which is many r²SCAN relaxations and elastic bands, in our DFT code (193 atoms): 452 s on one H100."]}